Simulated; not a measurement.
{"material": "Fm-3m HfN(100) on P-42₁m BaSe₃(001)", "family": "metals on semiconductors and insulators", "design": {"substrate": "BaSe3", "film": "HfN", "fit": 1}, "method": "One abrupt interface between two stoichiometric slabs in vacuum, at 0 K, with the film strained to the substrate. Indices are on the axes of each space group's standard setting. Each crystal was relaxed beforehand in r²SCAN+rVV10 in VASP. The learned potential PET-MAD ranked its faces and endings, and with D3 chose the arrangement, and but for magnetic metals and some other magnets set the film's thinning and inner displacements and each slab's far face, which DFT holds as they are. r²SCAN+rVV10 in our DFT code (PAW, 480 eV, dipole correction) relaxed up to 6 Å on each side of the interface, and the same atoms of each slab alone, for up to three pairs of endings. The values are those of the pair with the highest work of separation less the cost of its two cuts, which is the potential's less what the bare slabs gain in DFT. Band edges are those of the unstrained bulk crystals in HSE06, plus any spin–orbit shift from r²SCAN in VASP, lined up by the atoms' potentials in each slab's middle, and followed to the interface along any field there.", "check_against_measurements": {"summary": "The barriers were compared with published measurements on 249 pairs, whatever face was measured and with a pair's two barriers related by its measured gap, and were 0.45 eV off for electrons and 0.53 for holes (root mean square), with the largest misses on wide gaps. Their differences between two substrates under one metal beat predicting none, though for electrons only narrowly without the gaps of over 5 eV, but those between two metals on one substrate didn't: they were 0.44 eV off against 0.38, though 70% of those measured at 0.2 eV or more had the right sign. The works were compared with those of 62 pairs, mostly from liquid drops on ceramics or glass and then raised by 28% (the median by which the solid metals' calculated surface energies exceed their liquids' measured surface tensions), and were 0.76 J/m² too high on average, most of all on nitrides, SiC and diamond, and their differences were worse than predicting none (1.04 against 0.54 J/m²). The dipole is unchecked. Where two metals' barriers were calculated to differ by 0.65 eV or more, the measured difference was typically a third of that, so a ranking of metals is the calculation's, and may not hold in real contacts. The 25 electron barriers that were calculated at 0.6 eV or less, with 1.5 eV or more for holes, were 0.5 eV too low on average. About a fifth of the library was added after this comparison: most of its magnets, ordered alloys and semimetals, every crystal of over 24 atoms, and those with Pr, Nd or a noble gas. Eleven electron barriers with those metals, seven of them Cr's, were then 0.77 eV off, or 0.43 without Cr on BN, which was 2.2 eV too low. Three more were stopped unfinished.", "properties": {"electron barrier": {"bar": "missed, with an error in a change of substrate of 0.63 eV, against a bar of 0.40 and 1.31 for predicting no change", "least_change_taken_as_resolved": "0.65 eV"}, "hole barrier": {"bar": "missed, with an error in a change of substrate of 0.80 eV, against a bar of 0.40 and 1.71 for predicting no change", "least_change_taken_as_resolved": "0.8 eV"}}, "failed": {"a barrier's change between two metals on one substrate": "an error of 0.44 eV, against a bar of 0.40 and 0.38 for predicting no change", "work of separation": "an error in a change of 1.04 J/m², against a bar of 0.45 and 0.54 for predicting no change"}}, "known_limit": "Against measurements of liquid metals on crystals with a gap, this method's works of separation did worse than predicting no change. They are those of ideal, clean faces, and can be many times the measured ones, above all on diamond, SiC and nitrides.", "warnings": ["Nothing tests how far the two crystals would react in time, or whether this interface could be grown. Other faces, endings or oxygen contents can give very different values."], "caution": "Some of these results are doubtful; see the notes after them.", "substrate": {"formula": "BaSe3", "space_group": "P-42_1m", "lattice_lengths_A": [7.308, 7.308, 4.229], "face": "(001)", "cells_in_the_ending": 1, "outer_planes_before_relaxing": "Se₂, Se at 1.3 Å, Ba₂ at 2.1 Å, Se at 2.8 Å (the cut goes through a plane of Se₄, and leaves it partly filled, with Se₂)", "on_the_relaxed_bare_face": "each element's outermost atom lies at a depth of 0.0 Å for Se and 1.9 Å for Ba", "hse06_gap_eV": 1.86, "r2scan_rvv10_gap_without_spin_orbit_coupling_eV": 1.33, "spin_orbit_coupling_included": true, "bare_ionisation_energy_eV": 6.42, "bare_electron_affinity_eV": 4.56}, "film": {"formula": "HfN", "space_group": "Fm-3m", "lattice_lengths_A": [4.514, 4.514, 4.514], "face": "(100)", "cells_in_the_ending": 1, "outer_planes_before_relaxing": "HfN, HfN at 2.3 Å", "on_the_relaxed_bare_face": "each element's outermost atom lies at a depth of 0.0 Å for N and 0.1 Å for Hf", "note": "The lattice lengths are the unstrained crystal's, and the bare levels the strained film's.", "bare_work_function_eV": 2.18}, "fit": "5 cells of HfN(100) on 1 of BaSe₃(001), with [031] along [100], in 53.4 Å² and 108 atoms; the film is strained by +2.4% and +2.4% in the plane and −0.5% along its normal", "values": {"electron_barrier_eV": 0.68, "hole_barrier_eV": 1.18, "work_of_separation_J_per_m2": 1.9, "shortest_distance_across_A": 2.54, "interface_dipole_eV": -3.07}, "standard_errors": {}, "definitions": {"electron_barrier_eV": "The substrate's conduction edge less the Fermi level.", "hole_barrier_eV": "The Fermi level less the substrate's valence edge.", "work_of_separation_J_per_m2": "The energy to part the interface into two relaxed slabs, with the film still strained.", "shortest_distance_across_A": "The shortest distance between an atom of the substrate and one of the film.", "interface_dipole_eV": "How far joining raises the film's levels against the substrate's, from where a common vacuum level puts them."}, "search": ["the learned potential PET-MAD, with D3's dispersion, relaxed 32 placings, and has a work of separation of 1.61 J/m² for this one", "BaSe₃ ends, before relaxing and in one cell of its face, in Se₂, Se at 1.3 Å, Ba₂ at 2.1 Å, Se at 2.8 Å (the cut goes through a plane of Se₄, and leaves it partly filled, with Se₂)", "HfN ends, before relaxing and in one cell of its face, in HfN, HfN at 2.3 Å"], "other_endings": [], "bonding": "shortest distance across 2.54 Å (Hf–Se, the film's atom first); contacts within 1.17 times their covalent radii and 0.7 Å of both atoms' shortest: Hf–Se 9.4 per nm² at 2.54–3.19 Å", "structure": {"cell_A": [[7.308, 0.0, 0.0], [0.0, 7.308, 0.0], [0.0, 0.0, 53.76]], "symbols": "Se Se Se Ba Ba Se Se Se Se Se Se Ba Ba Se Se Se Se Se Se Ba Ba Se Se Se Se Se Se Ba Ba Se Se Se Se Se Se Ba Ba Se Se Se Se Se Se Ba Ba Se Se Se Hf N Hf N Hf N Hf N Hf N Hf N Hf N Hf N Hf N Hf N Hf N Hf N Hf N Hf N Hf N Hf N Hf N Hf N Hf N Hf N Hf N Hf N Hf N Hf N Hf N Hf N Hf N Hf N Hf N Hf N", "substrate_atoms": 48, "positions_from_the_learned_potential_A": [[1.35, 5.03, 7.44], [5.94, 2.3, 7.43], [7.3, 3.66, 8.82], [7.31, 0.02, 9.35], [3.65, 3.67, 9.35], [3.66, 0.01, 10.2], [2.22, 1.44, 11.44], [5.09, 5.88, 11.43], [1.41, 5.07, 11.6], [5.89, 2.24, 11.6], [0.0, 3.65, 12.91], [0.0, 0.0, 13.63], [3.65, 3.65, 13.63], [3.65, 0.0, 14.36], [2.26, 1.4, 15.69], [5.05, 5.91, 15.69], [1.4, 5.05, 15.8], [5.91, 2.26, 15.8], [0.0, 3.65, 17.13], [0.0, 0.0, 17.86], [3.65, 3.65, 17.86], [3.65, 0.0, 18.58], [2.26, 1.4, 19.92], [5.05, 5.91, 19.92], [1.4, 5.05, 20.03], [5.91, 2.26, 20.03], [0.0, 3.65, 21.36], [0.0, 0.0, 22.09], [3.65, 3.65, 22.09], [3.65, 0.0, 22.81], [2.26, 1.4, 24.14], [5.05, 5.91, 24.14], [1.4, 5.05, 24.26], [5.91, 2.26, 24.26], [0.0, 3.65, 25.59], [0.0, 0.0, 26.32], [3.65, 3.65, 26.32], [3.66, 7.3, 27.15], [2.21, 1.42, 28.44], [5.09, 5.88, 28.47], [1.47, 5.14, 28.53], [5.86, 2.19, 28.57], [0.01, 3.69, 29.76], [0.03, 7.31, 30.52], [3.62, 3.62, 30.47], [3.76, 7.23, 32.33], [1.66, 2.02, 32.55], [5.43, 5.37, 32.63], [2.02, 5.22, 46.15], [2.75, 0.11, 46.33], [2.75, 0.11, 44.01], [2.02, 5.22, 44.04], [2.02, 5.22, 41.77], [2.75, 0.11, 41.77], [2.74, 0.1, 39.54], [2.02, 5.22, 39.54], [2.02, 5.23, 37.27], [2.74, 0.11, 37.18], [2.73, 0.17, 34.84], [2.01, 5.22, 34.99], [3.48, 2.3, 46.15], [4.21, 4.49, 46.33], [4.21, 4.49, 44.01], [3.48, 2.3, 44.04], [3.48, 2.3, 41.77], [4.21, 4.49, 41.77], [4.2, 4.49, 39.53], [3.48, 2.29, 39.56], [3.45, 2.3, 37.31], [4.22, 4.49, 37.22], [4.24, 4.51, 35.05], [3.56, 2.33, 35.12], [6.41, 3.76, 46.15], [7.14, 5.95, 46.33], [7.14, 5.95, 44.01], [6.4, 3.76, 44.04], [6.4, 3.76, 41.77], [7.13, 5.95, 41.77], [7.14, 5.94, 39.53], [6.4, 3.76, 39.56], [6.43, 3.76, 37.32], [7.13, 5.94, 37.22], [7.09, 5.92, 35.06], [6.44, 3.69, 35.09], [0.56, 0.84, 46.15], [1.29, 3.03, 46.33], [1.29, 3.03, 44.01], [0.56, 0.84, 44.04], [0.56, 0.84, 41.77], [1.29, 3.03, 41.77], [1.29, 3.03, 39.53], [0.56, 0.84, 39.56], [0.59, 0.81, 37.31], [1.29, 3.02, 37.21], [1.3, 3.04, 34.99], [0.48, 0.75, 35.13], [4.94, 6.69, 46.15], [5.68, 1.57, 46.33], [5.67, 1.57, 44.01], [4.94, 6.68, 44.04], [4.94, 6.68, 41.77], [5.67, 1.57, 41.77], [5.67, 1.57, 39.54], [4.94, 6.68, 39.58], [4.9, 6.68, 37.35], [5.68, 1.57, 37.26], [5.67, 1.54, 35.16], [4.92, 6.75, 35.23]], "relaxed_positions_A": [[1.35, 5.03, 7.44], [5.94, 2.3, 7.43], [7.3, 3.66, 8.82], [7.31, 0.02, 9.35], [3.65, 3.67, 9.35], [3.66, 0.01, 10.2], [2.22, 1.44, 11.44], [5.09, 5.88, 11.43], [1.41, 5.07, 11.6], [5.89, 2.24, 11.6], [0.0, 3.65, 12.91], [0.0, 0.0, 13.63], [3.65, 3.65, 13.63], [3.65, 0.0, 14.36], [2.26, 1.4, 15.69], [5.05, 5.91, 15.69], [1.4, 5.05, 15.8], [5.91, 2.26, 15.8], [0.0, 3.65, 17.13], [0.0, 0.0, 17.86], [3.65, 3.65, 17.86], [3.65, 0.0, 18.58], [2.26, 1.4, 19.92], [5.05, 5.91, 19.92], [1.4, 5.05, 20.03], [5.91, 2.26, 20.03], [0.0, 3.65, 21.36], [0.0, 0.0, 22.09], [3.65, 3.65, 22.09], [3.65, 0.0, 22.81], [2.26, 1.4, 24.14], [5.05, 5.91, 24.14], [1.4, 5.05, 24.26], [5.91, 2.26, 24.26], [0.0, 3.65, 25.59], [0.0, 0.0, 26.32], [3.65, 3.65, 26.32], [3.71, 7.29, 27.08], [2.31, 1.37, 28.41], [5.12, 5.88, 28.39], [1.49, 5.07, 28.39], [5.94, 2.17, 28.58], [0.15, 3.62, 29.71], [0.19, 7.09, 30.64], [3.69, 3.68, 30.55], [2.86, 6.06, 32.5], [1.54, 2.08, 32.48], [6.01, 4.88, 32.65], [1.94, 4.88, 46.14], [2.67, -0.24, 46.32], [2.66, -0.24, 44.0], [1.93, 4.88, 44.02], [1.93, 4.88, 41.76], [2.66, -0.24, 41.76], [2.64, -0.25, 39.5], [1.93, 4.87, 39.56], [1.95, 4.88, 37.28], [2.66, -0.22, 37.17], [2.63, -0.15, 34.79], [1.88, 4.82, 35.13], [3.4, 1.95, 46.14], [4.13, 4.14, 46.32], [4.13, 4.14, 44.0], [3.4, 1.95, 44.02], [3.39, 1.95, 41.76], [4.12, 4.14, 41.76], [4.11, 4.17, 39.48], [3.4, 1.95, 39.55], [3.38, 2.0, 37.28], [4.13, 4.14, 37.12], [4.13, 4.31, 34.83], [3.48, 1.97, 35.08], [6.32, 3.41, 46.14], [7.05, 5.61, 46.32], [7.05, 5.61, 44.0], [6.32, 3.41, 44.02], [6.32, 3.41, 41.76], [7.05, 5.61, 41.76], [7.06, 5.59, 39.49], [6.32, 3.4, 39.55], [6.33, 3.45, 37.29], [7.04, 5.61, 37.18], [7.07, 5.58, 34.94], [6.35, 3.31, 35.17], [0.47, 0.49, 46.14], [1.21, 2.68, 46.32], [1.2, 2.68, 44.0], [0.47, 0.49, 44.02], [0.47, 0.49, 41.76], [1.2, 2.68, 41.76], [1.23, 2.68, 39.5], [0.46, 0.5, 39.56], [0.51, 0.45, 37.3], [1.19, 2.67, 37.21], [1.2, 2.69, 34.92], [0.43, 0.44, 35.1], [4.86, 6.34, 46.14], [5.59, 1.22, 46.32], [5.59, 1.22, 44.0], [4.86, 6.34, 44.02], [4.85, 6.34, 41.76], [5.58, 1.22, 41.76], [5.58, 1.22, 39.49], [4.86, 6.35, 39.56], [4.8, 6.32, 37.29], [5.59, 1.22, 37.23], [5.58, 1.23, 35.15], [4.82, 6.43, 35.15]], "largest_force_eV_per_A": 0.076}, "notes_on_the_results": {"warnings": ["BaSe₃'s bare levels, and so the dipole, are those of its partly filled plane, and may be far from a real surface's. So may the line-up, where the crystals hardly bond.", "The joined cell has rearranged, moving an atom of Se in BaSe₃ by 1.9 Å, and another search could end elsewhere.", "The crystals have begun to react or mix, and the values include that. These atoms have lost at least half of their shortest bonds to their own crystal, and are bonded to the other: 3 Se of BaSe₃ (from Se to Hf)."]}, "run_times": ["structure search with the learned potential PET-MAD and D3 (108 atoms): 173 s on 16 vCPUs (AMD EPYC).", "r²SCAN+rVV10 potentials and edges of a bulk crystal in our DFT code (8 atoms): 6 s on 16 vCPUs (AMD EPYC).", "HSE06 band edges of a bulk crystal in our DFT code (8 atoms): 23 s on 16 vCPUs (AMD EPYC).", "r²SCAN+rVV10 relaxation of a slab in our DFT code, 4 runs (48 to 108 atoms): 38 to 746 s each on 16 vCPUs (AMD EPYC).", "r²SCAN+rVV10 single point of a slab in our DFT code, 3 runs (48 to 108 atoms): 48 to 325 s each on 16 vCPUs (AMD EPYC, Intel Xeon)."]}